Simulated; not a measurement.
{"material": "Pm-3m RbCaF₃(110) on Pn-3m Cu₂O(110)", "family": "junctions of semiconductors and insulators", "design": {"substrate": "Cu2O", "film": "RbCaF3", "fit": 1}, "method": "One abrupt interface between two stoichiometric slabs in vacuum, at 0 K, with the film strained to the substrate. Indices are on the axes of each space group's standard setting. Each crystal was relaxed beforehand in r²SCAN+rVV10 in VASP. The learned potential PET-MAD ranked its faces and endings, and with D3 chose the arrangement, and but for magnetic metals and some other magnets set the film's thinning and inner displacements and each slab's far face, which DFT holds as they are. r²SCAN+rVV10 in our DFT code (PAW, 480 eV, dipole correction) relaxed up to 6 Å on each side of the interface, and the same atoms of each slab alone, for up to three pairs of endings. The values are those of the pair with the highest work of separation less the cost of its two cuts, which is the potential's less what the bare slabs gain in DFT. That pair's bare substrate is then looked up in a table, made once beforehand, of the slabs that this library's calculations relaxed for the same cut of that face. The lowest in the same cell and on the same k-mesh is taken, unless one on another mesh, or in a smaller cell that tiles this one, is clearly lower. Any with more paired anions is passed over. The table's slab is run as it stands, in this cell and on this k-mesh, and here it's 0.18 J/m² lower than the search's own. So the work of separation, the substrate's bare levels and the dipole are that slab's. The bare film is the search's own, and may not be its lowest. The field that carries the joined cell's band edges to the interface is still fitted with the search's own slab. Band edges are those of the unstrained bulk crystals in HSE06, plus any spin–orbit shift, lined up by the atoms' potentials in each slab's middle, and followed to the interface along any field there. The spin–orbit shifts of Cu₂O and RbCaF₃ are from r²SCAN in VASP.", "check_against_measurements": {"summary": "The valence offsets were compared with published measurements on 103 pairs, whatever face was measured, and the conduction offsets on 40, many of them derived from measured gaps. They were 0.91 and 0.93 eV off (root mean square). Half of the valence offsets were within 0.38 eV, but 19 missed by over 1 eV, and the worst by 3.9 eV. Sorted afterwards, those with a face that is said to be made neutral by a partly filled plane, or with a warning of a field, did no better than predicting no change, and those with a gap of over 6 eV were about 1.2 eV off. The work and the dipole are unchecked. About a fifth of the library was added after this comparison: most of its magnets, ordered alloys and semimetals, every crystal of over 24 atoms, and those with Pr, Nd or a noble gas.", "properties": {"valence offset": {"bar": "missed, with a mean error in a change of 0.92 eV, against a bar of 0.35 and 1.76 for predicting no change", "least_change_taken_as_resolved": "0.95 eV"}, "conduction offset": {"bar": "missed, with a mean error in a change of 0.70 eV, against a bar of 0.35 and 1.42 for predicting no change", "least_change_taken_as_resolved": "0.95 eV"}}}, "warnings": ["Nothing tests how far the two crystals would react in time, or whether this interface could be grown. Other faces, endings or oxygen contents can give very different values."], "caution": "Some of these results are doubtful; see the notes after them.", "substrate": {"formula": "Cu2O", "space_group": "Pn-3m", "lattice_lengths_A": [4.24, 4.24, 4.24], "face": "(110)", "cells_in_the_ending": 1, "outer_planes_before_relaxing": "Cu, Cu₂O₂ at 1.5 Å, Cu₂ at 3.0 Å (the cut goes through a plane of Cu₂, and leaves it partly filled, with Cu)", "on_the_relaxed_bare_face": "each element's outermost atom lies at a depth of 0.0 Å for Cu and 0.4 Å for O", "hse06_gap_eV": 1.95, "r2scan_rvv10_gap_without_spin_orbit_coupling_eV": 0.79, "spin_orbit_coupling_included": true, "bare_ionisation_energy_eV": 5.28, "bare_electron_affinity_eV": 3.33}, "film": {"formula": "RbCaF3", "space_group": "Pm-3m", "lattice_lengths_A": [4.438, 4.438, 4.438], "face": "(110)", "cells_in_the_ending": 1, "outer_planes_before_relaxing": "F, RbCaF at 1.6 Å (the cut goes through a plane of F₂, and leaves it partly filled, with F)", "on_the_relaxed_bare_face": "each element's outermost atom lies at a depth of 0.0 Å for F, 1.0 Å for Ca and 1.2 Å for Rb", "note": "The lattice lengths are the unstrained crystal's, and the bare levels the strained film's.", "hse06_gap_eV": 8.72, "r2scan_rvv10_gap_without_spin_orbit_coupling_eV": 7.38, "spin_orbit_coupling_included": true, "bare_ionisation_energy_eV": 10.1, "bare_electron_affinity_eV": 1.38}, "fit": "1 cell of RbCaF₃(110) on 1 of Cu₂O(110), with [001] along [001], in 25.4 Å² and 78 atoms; the film is strained by −4.5% and −4.5% in the plane and +3.8% along its normal", "values": {"valence_offset_eV": -4.67, "conduction_offset_eV": 2.1, "work_of_separation_J_per_m2": null, "shortest_distance_across_A": 1.84, "interface_dipole_eV": 0.15, "alignment": "straddling (type I), with the lower conduction edge in Cu₂O and the higher valence edge in Cu₂O"}, "standard_errors": {}, "definitions": {"valence_offset_eV": "The film's valence edge less the substrate's.", "conduction_offset_eV": "The film's conduction edge less the substrate's.", "work_of_separation_J_per_m2": "The energy to part the interface into two relaxed slabs, with the film still strained.", "shortest_distance_across_A": "The shortest distance between an atom of the substrate and one of the film.", "interface_dipole_eV": "How far joining raises the film's levels against the substrate's, from where a common vacuum level puts them."}, "search": ["Cu₂O ends, before relaxing and in one cell of its face, in Cu, Cu₂O₂ at 1.5 Å, Cu₂ at 3.0 Å (the cut goes through a plane of Cu₂, and leaves it partly filled, with Cu)", "RbCaF₃ ends, before relaxing and in one cell of its face, in F, RbCaF at 1.6 Å (the cut goes through a plane of F₂, and leaves it partly filled, with F)"], "other_endings": [], "bonding": "shortest distance across 1.84 Å (F–Cu, the film's atom first); contacts within 1.17 times their covalent radii and 0.7 Å of both atoms' shortest: F–Cu 3.9 per nm² at 1.84 Å, Ca–O 3.9 per nm² at 2.45 Å", "structure": {"cell_A": [[4.24, 0.0, 0.0], [0.0, 5.996, 0.0], [0.0, 0.0, 56.0]], "symbols": "Cu Cu Cu O O Cu Cu Cu Cu O O Cu Cu Cu Cu O O Cu Cu Cu Cu O O Cu Cu Cu Cu O O Cu Cu Cu Cu O O Cu Cu Cu Cu O O Cu Cu Cu Cu O O Cu F Rb Ca F F F Rb Ca F F F Rb Ca F F F Rb Ca F F F Rb Ca F F F Rb Ca F F", "substrate_atoms": 48, "positions_from_the_learned_potential_A": [[1.82, 3.0, 6.99], [3.36, 4.6, 7.81], [3.36, 1.41, 7.8], [0.05, 3.0, 7.64], [2.24, 0.0, 7.67], [1.14, 0.0, 9.12], [0.92, 3.0, 9.31], [3.24, 1.52, 10.66], [3.24, 4.49, 10.66], [0.05, 0.01, 10.62], [2.15, 3.0, 10.69], [1.06, 3.0, 12.14], [1.06, 0.0, 12.14], [3.18, 4.5, 13.64], [3.18, 1.5, 13.64], [0.0, 3.0, 13.64], [2.12, 0.0, 13.64], [1.06, 0.0, 15.14], [1.06, 3.0, 15.14], [3.18, 1.5, 16.64], [3.18, 4.5, 16.64], [0.0, 0.0, 16.64], [2.12, 3.0, 16.64], [1.06, 3.0, 18.14], [1.06, 0.0, 18.14], [3.18, 4.5, 19.64], [3.18, 1.5, 19.64], [0.0, 3.0, 19.64], [2.12, 0.0, 19.64], [1.06, 0.0, 21.14], [1.06, 3.0, 21.14], [3.18, 1.5, 22.64], [3.18, 4.5, 22.64], [0.0, 0.0, 22.64], [2.12, 3.0, 22.64], [1.06, 3.0, 24.13], [1.06, 0.0, 24.13], [3.28, 4.49, 25.53], [3.28, 1.51, 25.54], [0.1, 3.0, 25.71], [2.23, 0.0, 25.53], [0.91, 5.97, 26.8], [0.89, 3.03, 27.41], [2.9, 1.64, 28.33], [2.84, 4.49, 28.42], [3.82, 0.03, 28.1], [1.88, 3.04, 28.99], [0.96, 0.21, 29.28], [1.89, 3.75, 49.01], [4.02, 2.77, 47.76], [1.9, 5.63, 47.99], [4.02, 0.09, 48.26], [1.89, 1.25, 46.4], [1.89, 4.41, 46.16], [4.02, 5.74, 44.62], [1.9, 2.72, 44.71], [4.02, 2.71, 44.67], [1.89, 4.22, 43.07], [1.89, 1.22, 43.07], [4.01, 2.72, 41.44], [1.89, 5.72, 41.44], [4.01, 5.72, 41.44], [1.89, 1.22, 39.81], [1.89, 4.22, 39.81], [4.01, 5.72, 38.18], [1.89, 2.72, 38.18], [4.01, 2.72, 38.18], [1.89, 4.22, 36.55], [1.89, 1.22, 36.55], [4.02, 2.72, 35.0], [1.9, 5.72, 34.95], [4.02, 5.69, 34.98], [1.89, 1.37, 33.39], [1.9, 4.23, 33.22], [4.02, 5.71, 32.2], [1.9, 2.68, 31.48], [4.02, 2.96, 31.57], [1.97, 0.51, 30.78]], "relaxed_positions_A": [[1.82, 3.0, 6.99], [3.36, 4.6, 7.81], [3.36, 1.41, 7.8], [0.05, 3.0, 7.64], [2.24, 0.0, 7.67], [1.14, 0.0, 9.12], [0.92, 3.0, 9.31], [3.24, 1.52, 10.66], [3.24, 4.49, 10.66], [0.05, 0.01, 10.62], [2.15, 3.0, 10.69], [1.06, 3.0, 12.14], [1.06, 0.0, 12.14], [3.18, 4.5, 13.64], [3.18, 1.5, 13.64], [0.0, 3.0, 13.64], [2.12, 0.0, 13.64], [1.06, 0.0, 15.14], [1.06, 3.0, 15.14], [3.18, 1.5, 16.64], [3.18, 4.5, 16.64], [0.0, 0.0, 16.64], [2.12, 3.0, 16.64], [1.06, 3.0, 18.14], [1.06, 0.0, 18.14], [3.18, 4.5, 19.64], [3.18, 1.5, 19.64], [0.0, 3.0, 19.64], [2.12, 0.0, 19.64], [1.06, 0.0, 21.14], [1.06, 3.0, 21.14], [3.18, 1.5, 22.64], [3.18, 4.5, 22.64], [0.0, 0.0, 22.64], [2.12, 3.0, 22.64], [1.06, 3.0, 24.13], [1.06, 0.0, 24.13], [3.3, 4.47, 25.55], [3.3, 1.52, 25.56], [0.14, 3.0, 25.74], [2.26, -0.0, 25.51], [0.95, 5.98, 26.79], [0.95, 3.04, 27.44], [2.94, 1.66, 28.37], [2.87, 4.52, 28.46], [3.83, 0.05, 28.07], [1.92, 3.07, 29.05], [0.93, 0.24, 29.28], [1.9, 3.76, 48.98], [4.02, 2.77, 47.73], [1.9, 5.63, 47.97], [4.02, 0.1, 48.24], [1.9, 1.26, 46.37], [1.9, 4.42, 46.13], [4.02, 5.74, 44.6], [1.9, 2.73, 44.68], [4.02, 2.71, 44.65], [1.9, 4.22, 43.04], [1.9, 1.22, 43.04], [4.02, 2.72, 41.41], [1.9, 5.72, 41.41], [4.02, 5.72, 41.41], [1.9, 1.22, 39.79], [1.9, 4.22, 39.79], [4.02, 5.72, 38.16], [1.9, 2.72, 38.16], [4.02, 2.72, 38.16], [1.9, 4.22, 36.53], [1.9, 1.22, 36.53], [4.02, 2.73, 34.89], [1.9, 5.73, 34.92], [4.02, 5.69, 35.01], [1.9, 1.37, 33.4], [1.9, 4.24, 33.21], [4.02, 5.72, 32.21], [1.9, 2.69, 31.47], [4.02, 2.86, 31.78], [1.95, 0.51, 30.79]], "largest_force_eV_per_A": 0.046}, "notes_on_the_results": {"warnings": ["Cu₂O's bare levels, and so the dipole, are those of its partly filled plane, and may be far from a real surface's. So may the line-up, where the crystals hardly bond.", "In the slab of RbCaF₃, the elements' potentials have shifted from the bulk's by amounts that differ by 0.41 eV, and their mean places its edges.", "RbCaF₃'s bare levels, and so the dipole, are those of its partly filled plane, and may be far from a real surface's. So may the line-up, where the crystals hardly bond.", "Alone, the slab of Cu₂O has rearranged, moving an atom of Cu by 1.8 Å. Its bare levels are that slab's, and the work is measured against it.", "The method joins the film to the table's slab again only where under 0.5 J/m² of work is left, so this joined cell is the search's own, and may not be the lowest. A lower one would have a higher work, and could have another line-up and dipole.", "The comparison with measurements had each search's own bare slabs and joined cell, so it doesn't test a work that is found this way."], "why_null": "Values of work_of_separation_J_per_m2 that aren't known to be sound are left out."}, "run_times": ["structure search with the learned potential PET-MAD and D3 (78 atoms): 136 s on 16 vCPUs (AMD EPYC).", "r²SCAN+rVV10 potentials and edges of a bulk crystal in our DFT code, 2 runs (5 to 6 atoms): 3 to 6 s each on 16 vCPUs (AMD EPYC).", "HSE06 band edges of a bulk crystal in our DFT code, 2 runs (5 to 6 atoms): 7 to 9 s each on 16 vCPUs (AMD EPYC, Intel Xeon).", "r²SCAN+rVV10 relaxation of a slab in our DFT code, 3 runs (30 to 78 atoms): 60 to 629 s each on 16 vCPUs (AMD EPYC, Intel Xeon).", "r²SCAN+rVV10 single point of a slab in our DFT code, 3 runs (30 to 78 atoms): 23 to 133 s each on 16 vCPUs (AMD EPYC).", "r²SCAN+rVV10 single point of the table's slab in our DFT code (48 atoms): 32 s on 16 vCPUs (AMD EPYC).", "HSE06 band edges of Cu₂O, at listed points and over the zone, in our DFT code (6 atoms): 9 s on 16 vCPUs (AMD EPYC).", "HSE06 band edges of RbCaF₃, at listed points and over the zone, in our DFT code (5 atoms): 22 s on 16 vCPUs (Intel Xeon)."]}